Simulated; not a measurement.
{"property": "cleavage with guests", "host": "CoSi2", "host_structure": "fluorite-type", "plane": "(1 1 1)", "guest": "B between sites", "coverage": "2.05 per nm², which is 1 in 4 of the plane's own cells", "series": ["The cleavage of fluorite-type CoSi2 on (1 1 1), with guests between sites, 1 in 4 cells", "The cleavage of fluorite-type CoSi2 on (1 1 1), with B between sites"], "definition": "The guests lie in an ordered sheet at the cut. The work of separation is the energy to part the crystal at a cut, per unit area, and so is the sum of the two new faces' energies. The rigid one moves the two sides apart with no atom relaxed, and the traction is its slope with the opening. The relaxed work's change for each guest is the guest's energy on the new face less that in the crystal, which is the segregation energy in Rice and Wang's theory of embrittlement. A negative one weakens the crystal. The number of guests is fixed, as in a fast fracture, and every cell is neutral. The relaxed work takes them from their lowest form in the crystal to their lowest on a face, and the rigid one parts the crystal as it has relaxed around them. The rigid values are those of one cut. The cut one layer further along, or one that leaves the guests on the other half, can be weaker. Other defects of the same atoms in the crystal, such as a guest on a host atom's site, with that atom pushed out, weren't searched, and may be lower. The z axis is the plane's normal, so a slab's upper face is (1 1 1).", "method": "r²SCAN in VASP 6.6.1 (a patched build), on 48 sites that are 12.3 Å thick, in a cell of 7.51 × 7.51 Å at 60°, with about 12.5 Å of vacuum once they're apart. The learned potential PET-MAD ranked the plane's cuts, of which r²SCAN's lowest was taken, and searched the clean faces for a reconstruction in this cell. It then relaxed the guest from a grid over the faces and from just under them, and from the crystal's empty spheres near the cut, in 141 relaxations. r²SCAN relaxed the lowest forms, and every value and structure here is DFT's. In the crystal the plane's lattice and the cell's lean were held, and its height relaxed on the coarser mesh, so the traction at no opening isn't quite zero. The guest was given no moment of its own in its relaxations. In the guest's relaxations, the host's own atoms were given moments only on a face whose clean form has some. Proposed forms in which a layer peels off were left out, since in a metastable crystal they begin another phase. So were clean faces on which the search's heat or hard shakes had put an atom on another element's site, or sunk one metal below another, which takes diffusion. The slab's middle, with 16 of its atoms, was held as in the crystal. The rest was relaxed on 12 k-points, and the energy is on 36 k-points, with Methfessel–Paxton smearing of 0.2 eV and, where its faces differ, a dipole correction. A relaxation had that only if the slab has a gap and its two vacuum levels differ by over 1 eV. The closed cell has the same points in the plane, and its cut was opened by lengthening its third vector, with fewer points along that as it opens, which can move the curve's tail by up to 3% of the work. All values are from plane waves to 600 eV and the PAW datasets Co_sv_GW, Si and B_GW. Stresses were corrected for the basis's Pulay stress. Moments, parallel on each face, were tried on any d elements among the atoms that lose bonds. A magnetic state is given if it's over 4 meV lower, so where moments are just setting in, a traction can be too high by a few per cent of the peak. PBEsol, RPBE and r²SCAN+rVV10 repeated the key energies, and the traction at r²SCAN's peak, as single points on its structures, strained to their own lattices, but for r²SCAN+rVV10, which is on r²SCAN's. The other functionals had the starting moments of r²SCAN's magnetic states, and tried no others. Bader's charges are from critic2. Neighbours are listed out to 2.81 Å, or to 1.22 times the nearest one's distance if that is more, and gaps are those on the k-mesh. There is no spin–orbit coupling, zero-point motion or temperature.", "known_errors": "Values of this sort haven't been checked against measurements. In a few tests, a finer k-mesh, a thicker slab or single points in a second code, our DFT code, moved a guest's change in the relaxed work by about 0.01 eV, or under 1% of its cell's work. A harder search of 9 random cases moved none by over 0.01 eV. Those forms are included, but a face, or a guest on a site, may have a lower one too. The changes in the rigid work and the traction depend far more on the guest's form, and on how it lies to the cut: with N in AlN, two equally low forms give the first as 0.0 and −1.0 eV. ", "doubts": ["Some of these results are doubtful; see the notes after them."], "agreement_on_that_change": "The methods agree on the sign. They span 0.33 eV, or 25% of their mean size.", "agreement_on_the_traction's_change": "The methods agree on the sign. They span 1.8 percentage points, or 51% of their mean size.", "relaxed_work_of_separation_J_per_m2": {"with_guests": {"r2SCAN": 2.88, "PBEsol": 3.02, "RPBE": 2.26, "r2SCAN+rVV10": 3.38}, "clean": {"r2SCAN": 3.36, "PBEsol": 3.42, "RPBE": 2.63, "r2SCAN+rVV10": 3.84}}, "peak_traction_GPa": {"with_guests": {"r2SCAN": 29.5, "PBEsol": 28.4, "RPBE": 24.5, "r2SCAN+rVV10": 30.4}, "clean": {"r2SCAN": 30.7, "PBEsol": 29.2, "RPBE": 25.2, "r2SCAN+rVV10": 31.8}}, "cut": {"bonds_broken_in_the_cell": "8 Co–Si of 2.30 Å, 12 Si–Si of 2.66 Å", "outermost_atoms": "4 Si on both faces", "gap_between_its_atomic_planes_ang": 1.53}, "perfect_crystal_r2SCAN": {"space_group": "Fm-3m (225)", "conventional_cell_to_which_the_indices_refer": {"a_ang": 5.313}, "atoms": [{"element": "Si", "neighbours_ang": "4 Co at 2.300, 6 Si at 2.656", "bader_charge_e": 0.61}, {"element": "Co", "neighbours_ang": "8 Si at 2.300"}]}, "guest_in_the_crystal_r2SCAN": {"distance_from_the_cut's_middle_ang": 0.38, "neighbours_ang": "1 Si at 1.869, 1 Co at 2.049, 2 Co at 2.062, 1 Si at 2.245, 2 Si at 2.277, 2 Si at 2.730", "bader_charge_e": -0.96, "expansion_along_the_normal_ang": 0.03, "starts_on_the_coarser_mesh": [{"start": "one of the search's", "ended": "as the one given"}, {"start": "one of the search's", "energy_eV": 0.02, "distance_from_the_cut's_middle_ang": 1.1, "neighbours_ang": "1 Si at 1.859, 3 Co at 2.089, 3 Si at 2.261"}, {"start": "a shake of the best", "energy_eV": 0.0}], "structure": {"cell_ang": [[7.513, 0.0, 0.0], [3.757, 6.507, 0.0], [-3.757, -2.169, 12.298]], "atoms_ang": ["Si 0.018 -0.020 0.749", "Co 2.002 0.984 1.450", "Si -1.820 -1.050 2.356", "Si 1.906 1.081 3.834", "Co 3.767 2.173 4.618", "Si 0.006 0.023 5.396", "Si 3.724 2.160 6.925", "Co 5.586 3.243 7.704", "Si 1.836 1.065 8.429", "Si 5.541 3.233 10.004", "Co 7.414 4.310 10.733", "Si 3.679 2.060 11.456", "Si 1.865 3.254 0.748", "Co 3.710 4.319 1.542", "Si 0.165 2.273 2.315", "Si 3.741 4.337 3.883", "Co 5.624 5.425 4.613", "Si 1.905 3.277 5.408", "Si 5.596 5.409 6.925", "Co 7.474 6.493 7.668", "Si 3.711 4.320 8.509", "Si 7.435 6.470 9.934", "Co 9.321 7.559 10.746", "Si 5.626 5.426 11.505", "Si 4.179 0.252 0.951", "Co 5.869 1.228 1.629", "Si 1.792 -1.126 2.360", "Si 5.681 1.120 3.904", "Co 7.567 2.208 4.615", "Si 3.748 0.004 5.377", "Si 7.483 2.160 6.933", "Co 9.366 3.247 7.702", "Si 5.595 1.070 8.439", "Si 9.291 3.204 9.972", "Co 11.137 4.269 10.932", "Si 7.447 2.139 11.514", "Si 5.619 3.292 0.749", "Co 7.481 4.508 1.450", "Si 3.808 2.215 2.356", "Si 7.517 4.376 3.834", "Co 9.393 5.442 4.618", "Si 5.651 3.260 5.396", "Si 9.360 5.412 6.925", "Co 11.229 6.483 7.704", "Si 7.468 4.324 8.429", "Si 11.198 6.449 10.004", "Co 13.067 7.532 10.733", "Si 9.251 5.423 11.456", "B 6.405 5.875 0.345"]}}, "guest_on_a_face_r2SCAN": {"face": "upper", "height_over_the_host's_outermost_atom_ang": 0.2, "neighbours_ang": "1 Si at 1.954, 3 Si at 2.221, 3 Co at 2.252", "bader_charge_e": -0.95, "work_function_eV": {"upper_face": 4.71, "lower_face": 5.22}, "starts_on_the_coarser_mesh": [{"start": "one of the search's", "ended": "as the one given"}, {"start": "one of the search's", "energy_eV": 0.0}, {"start": "a shake of the best", "energy_eV": 0.0}], "structure": {"cell_ang": [[7.513, 0.0, 0.0], [3.757, 6.507, 0.0], [0.0, 0.0, 23.2]], "atoms_ang": ["Si 0.000 -0.001 6.386", "Co 1.879 1.084 7.033", "Si -1.878 -1.085 7.793", "Si 1.877 1.083 9.334", "Co 3.757 2.168 10.084", "Si 0.000 -0.001 10.851", "Si 3.757 2.168 12.385", "Co 5.635 3.253 13.151", "Si 1.892 1.091 13.929", "Si 5.633 3.251 15.466", "Co 7.514 4.337 16.335", "Si 3.757 2.168 16.854", "Si 1.881 3.251 6.386", "Co 3.757 4.337 7.033", "Si 0.000 2.168 7.793", "Si 3.757 4.339 9.334", "Co 5.635 5.421 10.084", "Si 1.879 3.253 10.851", "Si 5.635 5.421 12.385", "Co 7.514 6.506 13.151", "Si 3.757 4.322 13.929", "Si 7.514 6.509 15.466", "Co 9.467 7.547 16.311", "Si 5.673 5.400 16.965", "Si 3.757 0.001 6.386", "Co 5.635 1.084 7.033", "Si 1.879 -1.085 7.793", "Si 5.637 1.083 9.334", "Co 7.514 2.168 10.084", "Si 3.757 -0.001 10.851", "Si 7.514 2.168 12.385", "Co 9.392 3.253 13.151", "Si 5.622 1.091 13.929", "Si 9.395 3.251 15.466", "Co 11.270 4.423 16.311", "Si 7.514 2.211 16.965", "Si 5.634 3.251 6.386", "Co 7.514 4.337 7.028", "Si 3.757 2.168 7.790", "Si 7.514 4.337 9.332", "Co 9.392 5.421 10.084", "Si 5.635 3.253 10.851", "Si 9.392 5.421 12.385", "Co 11.270 6.506 13.151", "Si 7.514 4.337 13.964", "Si 11.270 6.506 15.213", "Co 13.074 7.547 16.311", "Si 9.355 5.400 16.965", "B 7.514 -0.001 17.166"]}}, "clean_slab_r2SCAN": {"work_function_eV": 5.18, "largest_move_from_the_crystal's_sites_ang": 0.13}, "rigid_opening_with_guests_r2SCAN": {"columns": ["opening_ang", "energy_J_per_m2", "traction_GPa", "largest_moment_muB"], "rows": ["0 | 0.0 | 0.14 | –", "0.25 | 0.398 | 26.2 | –", "0.45 | 0.967 | 29.5 | –", "0.65 | 1.531 | 26.6 | –", "0.9 | 2.12 | 20.4 | –", "1.4 | 2.803 | 7.9 | –", "2.2 | 3.123 | 2.18 | –", "apart | 3.309 | – | 0.11"]}, "rigid_opening_clean_r2SCAN": {"columns": ["opening_ang", "energy_J_per_m2", "traction_GPa"], "rows": ["0 | 0.0 | 0.26", "0.25 | 0.413 | 27.4", "0.45 | 1.008 | 30.7", "0.65 | 1.592 | 27.8", "0.9 | 2.206 | 21.7", "1.4 | 2.965 | 8.74", "2.2 | 3.303 | 2.13", "apart | 3.483 | –"]}, "notes_on_the_results": {"doubts": ["From either of two starts, a single point for PBEsol's value kept under half the moments of the state that it repeats, so it may be another magnetic state's.", "From either of two starts, a single point for RPBE's value kept under half the moments of the state that it repeats, so it may be another magnetic state's.", "With the guest, the forces on the slab's held middle reach 1.4 eV/Å, so a thicker slab may give a lower change."]}, "run_times": ["r²SCAN relaxation of the crystal, in VASP (3 atoms): 308 s on 16 vCPUs (AMD EPYC).", "a search of cuts and their faces on the learned potential PET-MAD (12 atoms): 137 s on 16 vCPUs (AMD EPYC).", "r²SCAN relaxation of a slab, in VASP (12 atoms): 351 s on 16 vCPUs (AMD EPYC).", "r²SCAN trial of moments, in VASP (12 atoms): 298 s on 16 vCPUs (AMD EPYC).", "r²SCAN relaxation of a slab, from a shake, in VASP (12 atoms): 1,042 s on 16 vCPUs (AMD EPYC).", "a search of faces in a wider cell on the learned potential PET-MAD (48 atoms): 254 s on 16 vCPUs (Intel Xeon).", "r²SCAN relaxation of a slab, in VASP, 3 runs (48 to 49 atoms): 538 to 8,435 s each on 32 vCPUs (AMD EPYC, Intel Xeon).", "r²SCAN trial of moments, in VASP (48 atoms): 1,519 s on 32 vCPUs (AMD EPYC).", "r²SCAN relaxation of a slab, from a shake, in VASP, 2 runs (48 to 49 atoms): 2,928 to 3,333 s each on 32 vCPUs (AMD EPYC).", "a search of a guest's sites on the learned potential PET-MAD (48 atoms): 66 s on 16 vCPUs (AMD EPYC).", "r²SCAN single point of the closed cell, in VASP, 3 runs (48 to 49 atoms): 535 to 1,623 s each on 32 vCPUs (AMD EPYC, Intel Xeon).", "r²SCAN single point of a slab, in VASP, 4 runs (48 to 49 atoms): 1,134 to 5,654 s each on 32 vCPUs (AMD EPYC, Intel Xeon).", "r²SCAN single point of a partly opened cut, in VASP, 12 runs (48 to 49 atoms): 600 to 9,384 s each on 32 vCPUs (AMD EPYC, Intel Xeon).", "PBEsol relaxation of the crystal, in VASP (3 atoms): 21 s on 16 vCPUs (AMD EPYC).", "PBEsol single point of the closed cell, in VASP, 2 runs (48 to 49 atoms): 426 to 1,101 s each on 32 vCPUs (AMD EPYC).", "PBEsol single point of a slab, in VASP, 5 runs (48 to 49 atoms): 687 to 3,774 s each on 32 vCPUs (AMD EPYC, Intel Xeon).", "PBEsol single point of a partly opened cut, in VASP, 2 runs (48 to 49 atoms): 433 to 930 s each on 32 vCPUs (AMD EPYC).", "RPBE relaxation of the crystal, in VASP (3 atoms): 29 s on 16 vCPUs (AMD EPYC).", "RPBE single point of the closed cell, in VASP, 2 runs (48 to 49 atoms): 679 to 848 s each on 32 vCPUs (AMD EPYC, Intel Xeon).", "RPBE single point of a slab, in VASP, 5 runs (48 to 49 atoms): 578 to 4,684 s each on 32 vCPUs (AMD EPYC).", "RPBE single point of a partly opened cut, in VASP, 2 runs (48 to 49 atoms): 501 to 2,670 s each on 32 vCPUs (AMD EPYC, Intel Xeon).", "r²SCAN+rVV10 single point of the closed cell, in VASP, 2 runs (48 to 49 atoms): 1,139 to 2,329 s each on 32 vCPUs (AMD EPYC).", "r²SCAN+rVV10 single point of a slab, in VASP, 4 runs (48 to 49 atoms): 1,374 to 3,976 s each on 32 vCPUs (AMD EPYC, Intel Xeon).", "r²SCAN+rVV10 single point of a partly opened cut, in VASP, 2 runs (48 to 49 atoms): 1,111 to 1,987 s each on 32 vCPUs (AMD EPYC).", "a search of a guest's sites under the faces on the learned potential PET-MAD, 2 runs (48 atoms): 22 to 47 s each on 16 vCPUs (AMD EPYC, Intel Xeon).", "a search of a guest's sites in the crystal on the learned potential PET-MAD (48 atoms): 253 s on 16 vCPUs (AMD EPYC).", "r²SCAN relaxation of the crystal with its guest, in VASP, 2 runs (49 atoms): 1,225 to 2,433 s each on 32 vCPUs (AMD EPYC).", "r²SCAN relaxation of the crystal with its guest, from a shake, in VASP (49 atoms): 5,048 s on 32 vCPUs (AMD EPYC)."]}